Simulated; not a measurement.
{"formula": "AcBN2", "space_group": "P-1", "property": "orbital make-up of the electronic states", "method": {"name": "r²SCAN, with Löwdin's projections of the states", "program": "our DFT code", "known_error": "In our tests on 61 crystals, our DFT code and VASP agreed within 0.05 eV on a centre and 1 point on a share nine times in ten, but another choice of orbitals often changes a share by 10 to 60% of itself, and typically moves a centre by 0.1 eV, or by 0.3 for an early metal's d and 0.7 for a metal's p."}, "notes": ["Our DFT code projects the states on free atoms' orbitals, made orthogonal by Löwdin's method, and our own script averages over energy, so counts and shares are approximate.", "A shell's centre is the mean energy of the middle 80% of its filled states, over all its element's atoms, and its marks are the means around their 10% and 90% points. Its count includes its share of the bonds, so a formally empty shell has one too.", "What a shell has below the lowest energy that is counted, as in the 2s bands of N, O and F, is left out, so its count can be short.", "Energies are from the valence-band top, and states are counted down to −12 eV. A shell may have gaps between its marks, so its centre is a mean and needn't be a level. Weight in a distant band can pull a mark far out, and the centre too.", "The shares of the highest filled and the lowest empty state are means over any states that are degenerate with them. Those within 0.3 eV can differ, since a flatter band nearby can outweigh that state.", "The rest of the states lies in shells that aren't named, such as most elements' outer s, or in no orbital, as between the atoms. Most metals' empty p shells aren't projected on, so their neighbours' counts and shares take in part of that weight.", "The d shell of Ac is wide enough to take in part of the neighbours' states, so its weight in the filled states can be too high.", "The f shell of Ac is empty in the free atom, so its count is mixed in from other states, and its weight in the filled states depends much on the projection.", "r²SCAN puts the empty f levels of Ac too low, so their share of the lowest empty states can be too high.", "The values leave out spin–orbit coupling.", "The remaining notes are on the crystal's structure and ground state.", "The gap in r²SCAN is typically 20 to 30% too narrow, by our tests."], "structure": {"cell": {"a": 6.71, "b": 7.273, "c": 8.047, "alpha": 105.64, "beta": 90.31, "gamma": 116.4}, "sites": [["Ac", "2i", 0.0493, 0.2901, 0.0632], ["Ac", "2i", 0.0458, 0.288, 0.5804], ["Ac", "2i", 0.4459, 0.1469, 0.2923], ["B", "2i", 0.2342, 0.076, 0.7714], ["B", "2i", 0.3985, 0.7127, 0.3273], ["B", "2i", 0.4017, 0.7246, 0.0208], ["N", "2i", 0.0105, 0.0192, 0.2534], ["N", "2i", 0.2681, 0.5669, 0.4226], ["N", "2i", 0.2712, 0.5937, 0.8515], ["N", "2i", 0.2739, 0.7122, 0.1726], ["N", "2i", 0.3537, 0.1292, 0.9468], ["N", "2i", 0.358, 0.1312, 0.6243]], "relaxed_in": "r²SCAN", "starting_structure": "a guess, made by putting other elements into another crystal's structure, and relaxing or resizing it with learned potentials"}, "values": {"filled_shells": {"Ac 6d": {"electrons_per_atom": 1.2, "centre_eV": -2.39, "lower_mark_eV": -5.2, "upper_mark_eV": -0.7}, "Ac 5f": {"electrons_per_atom": 0.4, "centre_eV": -1.96, "lower_mark_eV": -5.3, "upper_mark_eV": -0.4}, "B 2p": {"electrons_per_atom": 1.2, "centre_eV": -4.15, "lower_mark_eV": -6.4, "upper_mark_eV": -2.0}, "N 2p": {"electrons_per_atom": 4.0, "centre_eV": -2.49, "lower_mark_eV": -6.0, "upper_mark_eV": -0.5}}, "shares_within_0.3_eV_of_the_valence_band_top_percent": {"N 2p": 81, "Ac 6d": 7, "Ac 5f": 5, "B 2p": 1, "the rest": 5}, "shares_within_0.3_eV_of_the_conduction_band_bottom_percent": {"Ac 6d": 50, "Ac 5f": 14, "N 2p": 13, "B 2p": 12, "the rest": 12}, "shares_of_the_highest_filled_state_percent": {"N 2p": 82, "Ac 6d": 6, "Ac 5f": 6, "B 2p": 1, "the rest": 6}, "shares_of_the_lowest_empty_state_percent": {"Ac 6d": 46, "Ac 5f": 11, "N 2p": 5, "B 2p": 5, "the rest": 32}}, "ground_state": {"method": "r²SCAN", "program": "our DFT code", "energy_above_hull_meV_per_atom": 0, "magnetic_order": "none"}, "run_times": {"this_property": ["Our DFT code, r²SCAN single point with density of states (24 atoms, 80 k-points, 720-point k-mesh for the density of states): 5.0 min on 16 vCPUs (Intel Xeon)."]}}